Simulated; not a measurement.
{"series": "Core-level shifts of the host's atoms around a guest on a site of C next to Cl on a site of C in 4H-SiC", "what_changes": "the guest and the charge, and with them at times the shape or the kind of site", "about": "These values are gathered from the members' own records, and the series may have further members that aren't given here. A pair of members is compared in the methods that have both. The methods disagree on it if two put it in opposite orders, each by more than any stated margin, and it's otherwise too close to tell if one is within that margin. Signs are counted likewise. A percentage is null where the mean size is within the margin. Agreement between methods doesn't show that they're right.", "quantities": [{"quantity": "the Si 2p shift of the defect's own Si, or else of the one whose bonds it changes most, or if our count of bonds finds none, of the one within 5.5 Å that has the largest initial-state shift, against its own site in the perfect crystal (or, if it's on none, the mean of the sites), in eV", "methods_and_checks": ["Each is a ΔSCF shift in VASP, with a whole core hole, on r²SCAN's structure in a cell of 160 sites, and is positive for a higher binding energy. A small v is a vacancy. This method missed its lab check: r²SCAN's shifts of hosts' atoms were a mean 56% off those measured for the same bonds at surfaces, at interfaces and in films, mostly too large at charged defects and too small at neutral ones, and its shifts of guests were 89% off. That of Si–H in silicon had the wrong sign, and no metal's line was checked. In our tests on a few gas molecules, the frozen core of this PAW file for Si made Si 2p shifts about 10% larger than all-electron ΔSCF's in PySCF with bonds to F or Cl, and about 20% with bonds to O."], "members": [{"member": "B_C–Cl_C(+2)", "note": "The Si is on or near a site of its own, 1.8 Å from the nearest part of the defect, and has 2 C at 1.83 Å, 1 B at 1.85 Å and 1 Cl at 2.33 Å. The site of C that holds Cl is of kind 1 of 2, which has 4 Si at 1.88 to 1.90 Å in the perfect crystal. The site of C that holds B is of kind 2 of 2, which has 4 Si at 1.89 Å in the perfect crystal.", "r²SCAN": 0.7, "HSE06": 0.79, "PBEsol": 0.69}, {"member": "B_C–Cl_C(0)", "note": "The Si is on or near a site of its own, 1.9 Å from the nearest part of the defect, and has 2 C at 1.83 to 1.84 Å, 1 B at 1.85 Å and 1 Cl at 2.30 Å. The site of C that holds Cl is of kind 1 of 2, which has 4 Si at 1.88 to 1.90 Å in the perfect crystal. The site of C that holds B is of kind 2 of 2, which has 4 Si at 1.89 Å in the perfect crystal. Another Si's initial-state shift in r²SCAN is the other way, -0.59 eV against this one's +0.20. With the hole the lowest empty level lies only 0.06 eV in r²SCAN and 0.06 eV in PBEsol above the highest filled one, at this k-point, and the far atoms feel only part of the charge that they do of a hole in the perfect crystal (54% in r²SCAN and 52% in PBEsol). So some charge may have fallen towards that hole, or another final state may lie close by, and this shift is less sure.", "r²SCAN": 0.01, "HSE06": 0.13, "PBEsol": -0.01}], "agreement": {"margin": 0.1, "all methods": {"on_each_member's_sign": {"agree": 1, "disagree": 0, "too_close_to_tell": 1}, "on_each_pair's_order": {"agree": 1, "disagree": 0}}, "HSE06 against r²SCAN": {"on_each_member's_sign": {"agree": 1, "disagree": 0, "too_close_to_tell": 1}, "on_each_pair's_order": {"agree": 1, "disagree": 0}, "mean_difference": 0.105, "mean_absolute_difference_as_percent_of_the_mean_size": 29.6, "mean_absolute_difference_in_changes_between_members_as_percent_of_their_mean_size": 4.3}, "PBEsol against r²SCAN": {"on_each_member's_sign": {"agree": 1, "disagree": 0, "too_close_to_tell": 1}, "on_each_pair's_order": {"agree": 1, "disagree": 0}, "mean_difference": -0.015, "mean_absolute_difference_as_percent_of_the_mean_size": 4.2, "mean_absolute_difference_in_changes_between_members_as_percent_of_their_mean_size": 1.4}}}]}